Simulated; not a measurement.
{"series": "Pairs of Ge on a site of Zr with a defect on a site of O in monoclinic ZrO2, at the charge +2", "what_changes": "the partner", "about": "These values are gathered from the members' own records, and the series may have further members that aren't given here. A pair of members is compared in the methods that have both. The methods disagree on it if two put it in opposite orders, each by more than any stated margin, and it's otherwise too close to tell if one is within that margin. Signs are counted likewise. A percentage is null where the mean size is within the margin. Agreement between methods doesn't show that they're right.", "quantities": [{"quantity": "the relaxation volume with the Fermi level tied to the conduction band's edge, in Å³", "methods_and_checks": ["Plane-wave PAW DFT, from supercells' stresses, with each method on its own lattice. Against measurements, and as a share of their mean size, HSE06 missed the volumes of 12 dopants in Si, Ge, GaAs and diamond by 20% on average, the pressure shifts of 16 levels in Si, Ge, GaAs and InP by 19%, and the traceless dipoles of 6 defects in Si and diamond by 26%, with every clear sign right. Most of those levels' shifts are largely the band's own. No other host was checked, and so no oxide or nitride."], "members": [{"member": "C on a site of O", "HSE06": 5.6, "DD-r²SCAN": 6.7, "r²SCAN": 6.6}, {"member": "a vacancy of O", "HSE06": -3.4, "DD-r²SCAN": -2.8, "r²SCAN": -3.2}], "agreement": {"margin": 0.7, "all methods": {"on_each_member's_sign": {"agree": 2, "disagree": 0}, "on_each_pair's_order": {"agree": 1, "disagree": 0}}, "DD-r²SCAN against HSE06": {"on_each_member's_sign": {"agree": 2, "disagree": 0}, "on_each_pair's_order": {"agree": 1, "disagree": 0}, "mean_difference": 0.85, "mean_absolute_difference_as_percent_of_the_mean_size": 18.9, "mean_absolute_difference_in_changes_between_members_as_percent_of_their_mean_size": 5.6}, "r²SCAN against HSE06": {"on_each_member's_sign": {"agree": 2, "disagree": 0}, "on_each_pair's_order": {"agree": 1, "disagree": 0}, "mean_difference": 0.6, "mean_absolute_difference_as_percent_of_the_mean_size": 13.3, "mean_absolute_difference_in_changes_between_members_as_percent_of_their_mean_size": 8.9}}}]}